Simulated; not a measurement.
{"material": "Pnma TiSi(001) on C2/m In₂Si₂O₇(110)", "family": "metals on semiconductors and insulators", "design": {"substrate": "In2Si2O7", "film": "TiSi", "fit": 1}, "method": "One abrupt interface between two stoichiometric slabs in vacuum, at 0 K, with the film strained to the substrate. Indices are on the axes of each space group's standard setting. Each crystal was relaxed beforehand in r²SCAN+rVV10 in VASP. The learned potential PET-MAD ranked its faces and endings, and with D3 chose the arrangement, and but for magnetic metals and some other magnets set the film's thinning and inner displacements and each slab's far face, which DFT holds as they are. r²SCAN+rVV10 in our DFT code (PAW, 480 eV, dipole correction) relaxed up to 6 Å on each side of the interface, and the same atoms of each slab alone, for up to three pairs of endings. The values are those of the pair with the highest work of separation less the cost of its two cuts, which is the potential's less what the bare slabs gain in DFT. Band edges are those of the unstrained bulk crystals in HSE06, plus any spin–orbit shift from r²SCAN in VASP, lined up by the atoms' potentials in each slab's middle, and followed to the interface along any field there.", "check_against_measurements": {"summary": "The barriers were compared with published measurements on 249 pairs, whatever face was measured and with a pair's two barriers related by its measured gap, and were 0.45 eV off for electrons and 0.53 for holes (root mean square), with the largest misses on wide gaps. Their differences between two substrates under one metal beat predicting none, though for electrons only narrowly without the gaps of over 5 eV, but those between two metals on one substrate didn't: they were 0.44 eV off against 0.38, though 70% of those measured at 0.2 eV or more had the right sign. The works were compared with those of 62 pairs, mostly from liquid drops on ceramics or glass and then raised by 28% (the median by which the solid metals' calculated surface energies exceed their liquids' measured surface tensions), and were 0.76 J/m² too high on average, most of all on nitrides, SiC and diamond, and their differences were worse than predicting none (1.04 against 0.54 J/m²). The dipole is unchecked. Where two metals' barriers were calculated to differ by 0.65 eV or more, the measured difference was typically a third of that, so a ranking of metals is the calculation's, and may not hold in real contacts. The 25 electron barriers that were calculated at 0.6 eV or less, with 1.5 eV or more for holes, were 0.5 eV too low on average. About a fifth of the library was added after this comparison: most of its magnets, ordered alloys and semimetals, every crystal of over 24 atoms, and those with Pr, Nd or a noble gas. Eleven electron barriers with those metals, seven of them Cr's, were then 0.77 eV off, or 0.43 without Cr on BN, which was 2.2 eV too low. Three more were stopped unfinished.", "properties": {"electron barrier": {"bar": "missed, with an error in a change of substrate of 0.63 eV, against a bar of 0.40 and 1.31 for predicting no change", "least_change_taken_as_resolved": "0.65 eV"}, "hole barrier": {"bar": "missed, with an error in a change of substrate of 0.80 eV, against a bar of 0.40 and 1.71 for predicting no change", "least_change_taken_as_resolved": "0.8 eV"}}, "failed": {"a barrier's change between two metals on one substrate": "an error of 0.44 eV, against a bar of 0.40 and 0.38 for predicting no change", "work of separation": "an error in a change of 1.04 J/m², against a bar of 0.45 and 0.54 for predicting no change"}}, "known_limit": "Against measurements of liquid metals on crystals with a gap, this method's works of separation did worse than predicting no change. They are those of ideal, clean faces, and can be many times the measured ones, above all on diamond, SiC and nitrides.", "warnings": ["Nothing tests how far the two crystals would react in time, or whether this interface could be grown. Other faces, endings or oxygen contents can give very different values."], "substrate": {"formula": "In2Si2O7", "space_group": "C2/m", "lattice_lengths_A": [6.643, 8.621, 4.704], "face": "(110)", "cells_in_the_ending": 1, "outer_planes_before_relaxing": "O₂, In at 0.4 Å, Si at 0.9 Å, O at 1.6 Å", "on_the_relaxed_bare_face": "each element's outermost atom lies at a depth of 0.0 Å for O, 0.7 Å for In and 0.9 Å for Si", "hse06_gap_eV": 4.78, "r2scan_rvv10_gap_without_spin_orbit_coupling_eV": 3.6, "spin_orbit_coupling_included": true, "bare_ionisation_energy_eV": 8.74, "bare_electron_affinity_eV": 3.97}, "film": {"formula": "TiSi", "space_group": "Pnma", "lattice_lengths_A": [6.5, 3.627, 4.988], "face": "(001)", "cells_in_the_ending": 1, "outer_planes_before_relaxing": "TiSi, TiSi at 1.2 Å, TiSi at 2.5 Å", "on_the_relaxed_bare_face": "each element's outermost atom lies at a depth of 0.0 Å for Si and 0.1 Å for Ti", "note": "The lattice lengths are the unstrained crystal's, and the bare levels the strained film's.", "bare_work_function_eV": 4.04}, "fit": "3 cells of TiSi(001) on 3 of In₂Si₂O₇(110), with [110] along [1-1-2], in 76.1 Å² and 192 atoms; the film is strained by +4.9% and +2.5% in the plane and −1.6% along its normal", "values": {"electron_barrier_eV": 0.54, "hole_barrier_eV": 4.23, "work_of_separation_J_per_m2": 1.8, "shortest_distance_across_A": 1.76, "interface_dipole_eV": -0.48}, "standard_errors": {}, "definitions": {"electron_barrier_eV": "The substrate's conduction edge less the Fermi level.", "hole_barrier_eV": "The Fermi level less the substrate's valence edge.", "work_of_separation_J_per_m2": "The energy to part the interface into two relaxed slabs, with the film still strained.", "shortest_distance_across_A": "The shortest distance between an atom of the substrate and one of the film.", "interface_dipole_eV": "How far joining raises the film's levels against the substrate's, from where a common vacuum level puts them."}, "search": ["the learned potential PET-MAD, with D3's dispersion, relaxed 32 placings, and has a work of separation of 1.96 J/m² for this one", "In₂Si₂O₇ ends, before relaxing and in one cell of its face, in O₂, In at 0.4 Å, Si at 0.9 Å, O at 1.6 Å", "TiSi ends, before relaxing and in one cell of its face, in TiSi, TiSi at 1.2 Å, TiSi at 2.5 Å"], "other_endings": [], "bonding": "shortest distance across 1.76 Å (Si–O, the film's atom first); contacts within 1.17 times their covalent radii and 0.7 Å of both atoms' shortest: Si–O 2.6 per nm² at 1.76 Å, Ti–O 5.3 per nm² at 1.93–2.20 Å, Si–In 1.3 per nm² at 2.66 Å, Ti–In 2.6 per nm² at 2.96–3.01 Å", "structure": {"cell_A": [[-5.438, 5.392, 0.0], [-8.674, -5.392, 0.0], [0.0, 0.0, 46.08]], "symbols": "O O In Si O O O Si In O O O O In Si O O O Si In O O O O In Si O O O Si In O O O O In Si O O O Si In O O O O In Si O O O Si In O O O O In Si O O O Si In O O O O In Si O O O Si In O O O O In Si O O O Si In O O O O In Si O O O Si In O O O O In Si O O O Si In O O O O In Si O O O Si In O O O O In Si O O O Si In O O Ti Si Si Ti Ti Si Si Ti Ti Si Si Ti Ti Si Si Ti Ti Si Si Ti Ti Si Si Ti Ti Si Si Ti Ti Si Si Ti Ti Si Si Ti Ti Si Si Ti Ti Si Si Ti Ti Si Si Ti Ti Si Si Ti Ti Si Si Ti Ti Si Si Ti", "substrate_atoms": 132, "positions_from_the_learned_potential_A": [[-6.76, 0.38, 7.22], [-9.83, 2.64, 7.0], [-3.0, -1.39, 7.69], [-6.02, 1.64, 7.94], [-7.12, 2.64, 8.69], [-5.06, 1.06, 9.12], [-3.66, -1.13, 9.65], [-9.24, 0.08, 10.3], [-7.64, 2.99, 10.76], [-1.1, -0.57, 11.09], [-8.34, 1.05, 11.26], [-6.22, 2.23, 12.31], [-3.37, -1.48, 12.32], [-6.91, 0.28, 12.75], [-5.3, 3.25, 13.2], [-6.22, 4.39, 13.93], [-9.26, 2.39, 14.34], [-7.59, 0.4, 14.75], [-8.51, 1.54, 15.48], [-1.47, -0.88, 15.93], [-5.0, 0.87, 16.36], [-7.59, 2.55, 16.37], [-5.49, 3.73, 17.49], [-7.34, 0.02, 17.5], [-6.17, 1.77, 17.93], [-3.83, -0.64, 18.38], [-9.46, 0.49, 19.11], [-3.09, -1.5, 19.52], [-6.86, 1.9, 19.93], [-7.78, 3.03, 20.66], [-5.44, 0.62, 21.11], [-8.97, 2.37, 21.54], [-6.86, 4.05, 21.55], [-3.99, -0.16, 22.74], [-6.51, 1.44, 22.78], [-5.45, 3.33, 23.03], [-7.69, 0.68, 23.6], [-8.51, 1.75, 24.46], [-6.98, -0.41, 24.62], [-6.22, 3.56, 25.01], [-1.54, -0.67, 25.89], [-8.74, 1.92, 26.57], [-2.38, -1.28, 27.12], [-5.14, 0.1, 26.47], [-2.06, 0.38, 7.22], [-5.12, 2.64, 7.0], [-12.41, -1.39, 7.69], [-9.99, -3.75, 7.94], [-11.09, -2.75, 8.69], [-9.03, -4.34, 9.12], [-4.39, 4.26, 9.65], [-4.53, 0.08, 10.3], [-11.61, -2.4, 10.76], [-10.51, -0.57, 11.09], [-3.64, 1.05, 11.26], [-10.19, -3.16, 12.31], [-4.11, 3.91, 12.32], [-2.2, 0.28, 12.75], [-9.27, -2.14, 13.2], [-10.19, -1.01, 13.93], [-4.55, 2.39, 14.34], [-2.89, 0.4, 14.75], [-3.81, 1.54, 15.48], [-10.88, -0.88, 15.93], [-8.97, -4.52, 16.36], [-2.89, 2.55, 16.37], [-9.46, -1.66, 17.49], [-2.64, 0.02, 17.5], [-10.14, -3.62, 17.93], [-13.24, -0.64, 18.38], [-4.75, 0.49, 19.11], [-12.49, -1.5, 19.52], [-2.15, 1.9, 19.93], [-3.08, 3.03, 20.66], [-0.73, 0.62, 21.11], [-4.27, 2.37, 21.54], [-10.83, -1.34, 21.55], [-13.52, -0.07, 22.59], [-1.88, 1.53, 22.77], [-9.41, -2.07, 23.07], [-3.12, 0.91, 23.6], [-4.05, 2.11, 24.24], [-2.48, 0.2, 24.93], [-9.9, -1.34, 25.09], [-11.19, -0.58, 25.75], [-4.88, 2.27, 26.11], [-11.94, -1.7, 26.67], [-0.35, 0.28, 26.52], [-11.47, 0.38, 7.22], [-9.09, -2.76, 7.0], [-7.7, -1.39, 7.69], [-10.72, 1.64, 7.94], [-6.39, -2.75, 8.69], [-9.76, 1.06, 9.12], [-8.36, -1.13, 9.65], [-13.94, 0.08, 10.3], [-6.91, -2.4, 10.76], [-5.8, -0.57, 11.09], [-7.61, -4.34, 11.26], [-5.49, -3.16, 12.31], [-8.08, -1.48, 12.32], [-11.61, 0.28, 12.75], [-4.57, -2.14, 13.2], [-5.49, -1.01, 13.93], [-8.52, -3.0, 14.34], [-12.3, 0.4, 14.75], [-7.78, -3.86, 15.48], [-6.17, -0.88, 15.93], [-9.71, 0.87, 16.36], [-6.86, -2.84, 16.37], [-4.75, -1.66, 17.49], [-12.05, 0.02, 17.5], [-10.88, 1.77, 17.93], [-8.54, -0.64, 18.38], [-8.72, -4.9, 19.11], [-7.79, -1.5, 19.52], [-6.12, -3.49, 19.93], [-7.05, -2.36, 20.66], [-10.14, 0.62, 21.11], [-8.24, -3.02, 21.54], [-6.12, -1.34, 21.55], [-8.65, -0.17, 22.6], [-11.31, 1.47, 22.81], [-4.64, -2.17, 23.07], [-7.22, -4.45, 23.55], [-8.08, -3.29, 24.34], [-12.23, -0.21, 24.61], [-4.92, -2.08, 25.09], [-5.96, -1.05, 25.68], [-8.97, -2.79, 26.41], [-6.79, -1.9, 26.85], [-10.9, 0.77, 26.61], [-9.54, -2.7, 38.99], [-10.63, -0.44, 39.08], [-7.31, -1.36, 38.19], [-6.0, -3.66, 38.0], [-9.62, -0.72, 36.69], [-8.37, -3.01, 36.67], [-10.57, 1.49, 35.63], [-6.39, -1.61, 35.59], [-9.31, -2.76, 34.29], [-10.57, -0.46, 34.21], [-7.32, -1.36, 33.2], [-6.06, -3.65, 33.13], [-9.63, -0.71, 31.86], [-8.39, -3.01, 31.76], [-10.57, 1.46, 30.77], [-6.36, -1.63, 30.7], [-9.25, -2.78, 29.36], [-10.48, -0.5, 29.37], [-7.38, -1.29, 28.41], [-11.57, 1.57, 28.26], [-8.47, 0.89, 38.99], [-4.11, -2.24, 39.08], [-6.23, 2.23, 38.19], [-4.92, -0.06, 38.0], [-8.55, 2.88, 36.69], [-7.3, 0.58, 36.67], [-4.06, -0.31, 35.63], [-5.31, 1.98, 35.59], [-8.24, 0.83, 34.29], [-4.06, -2.26, 34.21], [-6.24, 2.24, 33.2], [-4.99, -0.05, 33.14], [-8.58, 2.87, 31.83], [-7.31, 0.59, 31.74], [-4.02, -0.31, 30.8], [-5.24, 1.98, 30.78], [-8.18, 0.91, 29.3], [-4.15, -2.27, 29.31], [-6.2, 2.28, 28.46], [-4.96, 0.06, 28.41], [-1.95, -0.9, 38.99], [-3.03, 1.36, 39.08], [-8.39, -4.96, 38.19], [-3.84, 3.53, 38.0], [-2.03, 1.08, 36.69], [-6.22, 4.18, 36.67], [-11.65, -2.11, 35.63], [-12.9, 0.19, 35.59], [-1.72, -0.96, 34.29], [-2.98, 1.34, 34.21], [-8.39, -4.95, 33.2], [-3.92, 3.55, 33.15], [-2.04, 1.08, 31.86], [-6.26, 4.19, 31.75], [-11.6, -2.11, 30.84], [-12.88, 0.17, 30.7], [-1.81, -0.99, 29.29], [-2.91, 1.36, 29.32], [-8.54, -4.99, 28.23], [-3.95, 3.59, 28.47]], "relaxed_positions_A": [[-6.76, 0.38, 7.22], [-9.83, 2.64, 7.0], [-3.0, -1.39, 7.69], [-6.02, 1.64, 7.94], [-7.12, 2.64, 8.69], [-5.06, 1.06, 9.12], [-3.66, -1.13, 9.65], [-9.24, 0.08, 10.3], [-7.64, 2.99, 10.76], [-1.1, -0.57, 11.09], [-8.34, 1.05, 11.26], [-6.22, 2.23, 12.31], [-3.37, -1.48, 12.32], [-6.91, 0.28, 12.75], [-5.3, 3.25, 13.2], [-6.22, 4.39, 13.93], [-9.26, 2.39, 14.34], [-7.59, 0.4, 14.75], [-8.51, 1.54, 15.48], [-1.47, -0.88, 15.93], [-5.0, 0.87, 16.36], [-7.59, 2.55, 16.37], [-5.49, 3.73, 17.49], [-7.34, 0.02, 17.5], [-6.17, 1.77, 17.93], [-3.83, -0.64, 18.38], [-9.46, 0.49, 19.11], [-3.09, -1.5, 19.52], [-6.86, 1.9, 19.93], [-7.78, 3.03, 20.66], [-5.44, 0.62, 21.11], [-8.97, 2.37, 21.54], [-6.86, 4.05, 21.55], [-3.98, -0.17, 22.76], [-6.51, 1.45, 22.75], [-5.43, 3.34, 23.06], [-7.7, 0.7, 23.56], [-8.56, 1.79, 24.38], [-7.02, -0.38, 24.6], [-6.25, 3.55, 25.03], [-1.51, -0.65, 25.92], [-8.8, 1.89, 26.53], [-2.37, -1.18, 27.16], [-5.14, 0.08, 26.43], [-2.06, 0.38, 7.22], [-5.12, 2.64, 7.0], [-12.41, -1.39, 7.69], [-9.99, -3.75, 7.94], [-11.09, -2.75, 8.69], [-9.03, -4.34, 9.12], [-4.39, 4.26, 9.65], [-4.53, 0.08, 10.3], [-11.61, -2.4, 10.76], [-10.51, -0.57, 11.09], [-3.64, 1.05, 11.26], [-10.19, -3.16, 12.31], [-4.11, 3.91, 12.32], [-2.2, 0.28, 12.75], [-9.27, -2.14, 13.2], [-10.19, -1.01, 13.93], [-4.55, 2.39, 14.34], [-2.89, 0.4, 14.75], [-3.81, 1.54, 15.48], [-10.88, -0.88, 15.93], [-8.97, -4.52, 16.36], [-2.89, 2.55, 16.37], [-9.46, -1.66, 17.49], [-2.64, 0.02, 17.5], [-10.14, -3.62, 17.93], [-13.24, -0.64, 18.38], [-4.75, 0.49, 19.11], [-12.49, -1.5, 19.52], [-2.15, 1.9, 19.93], [-3.08, 3.03, 20.66], [-0.73, 0.62, 21.11], [-4.27, 2.37, 21.54], [-10.83, -1.34, 21.55], [-13.5, -0.08, 22.55], [-1.9, 1.54, 22.74], [-9.4, -2.07, 23.1], [-3.11, 0.91, 23.62], [-4.06, 2.1, 24.25], [-2.41, 0.24, 24.93], [-9.92, -1.32, 25.09], [-11.23, -0.58, 25.75], [-4.93, 2.25, 26.14], [-11.97, -1.7, 26.68], [-0.27, 0.26, 26.54], [-11.47, 0.38, 7.22], [-9.09, -2.76, 7.0], [-7.7, -1.39, 7.69], [-10.72, 1.64, 7.94], [-6.39, -2.75, 8.69], [-9.76, 1.06, 9.12], [-8.36, -1.13, 9.65], [-13.94, 0.08, 10.3], [-6.91, -2.4, 10.76], [-5.8, -0.57, 11.09], [-7.61, -4.34, 11.26], [-5.49, -3.16, 12.31], [-8.08, -1.48, 12.32], [-11.61, 0.28, 12.75], [-4.57, -2.14, 13.2], [-5.49, -1.01, 13.93], [-8.52, -3.0, 14.34], [-12.3, 0.4, 14.75], [-7.78, -3.86, 15.48], [-6.17, -0.88, 15.93], [-9.71, 0.87, 16.36], [-6.86, -2.84, 16.37], [-4.75, -1.66, 17.49], [-12.05, 0.02, 17.5], [-10.88, 1.77, 17.93], [-8.54, -0.64, 18.38], [-8.72, -4.9, 19.11], [-7.79, -1.5, 19.52], [-6.12, -3.49, 19.93], [-7.05, -2.36, 20.66], [-10.14, 0.62, 21.11], [-8.24, -3.02, 21.54], [-6.12, -1.34, 21.55], [-8.64, -0.18, 22.55], [-11.3, 1.47, 22.78], [-4.61, -2.19, 23.11], [-7.22, -4.46, 23.53], [-8.08, -3.3, 24.32], [-12.24, -0.25, 24.57], [-5.01, -2.12, 25.09], [-6.01, -1.05, 25.67], [-9.0, -2.79, 26.44], [-6.86, -1.87, 26.84], [-10.98, 0.78, 26.59], [-9.51, -2.71, 39.03], [-10.6, -0.45, 39.11], [-7.28, -1.37, 38.23], [-5.96, -3.67, 38.04], [-9.59, -0.73, 36.73], [-8.34, -3.02, 36.71], [-10.54, 1.48, 35.66], [-6.36, -1.62, 35.63], [-9.28, -2.77, 34.33], [-10.54, -0.47, 34.25], [-7.28, -1.37, 33.24], [-6.03, -3.67, 33.16], [-9.58, -0.72, 31.88], [-8.34, -3.03, 31.77], [-10.53, 1.44, 30.8], [-6.32, -1.65, 30.74], [-9.21, -2.79, 29.39], [-10.48, -0.5, 29.38], [-7.34, -1.28, 28.43], [-11.57, 1.58, 28.3], [-8.43, 0.88, 39.03], [-4.08, -2.25, 39.11], [-6.2, 2.22, 38.23], [-4.89, -0.07, 38.04], [-8.51, 2.87, 36.73], [-7.26, 0.57, 36.71], [-4.02, -0.32, 35.66], [-5.28, 1.97, 35.63], [-8.2, 0.82, 34.33], [-4.02, -2.27, 34.25], [-6.2, 2.23, 33.24], [-4.96, -0.06, 33.18], [-8.53, 2.86, 31.85], [-7.27, 0.58, 31.75], [-3.99, -0.33, 30.83], [-5.18, 1.96, 30.82], [-8.19, 0.92, 29.31], [-4.15, -2.26, 29.34], [-6.17, 2.24, 28.5], [-4.92, 0.05, 28.39], [-1.92, -0.92, 39.03], [-3.0, 1.35, 39.11], [-8.35, -4.97, 38.23], [-3.81, 3.52, 38.04], [-2.0, 1.07, 36.73], [-6.19, 4.17, 36.71], [-11.62, -2.12, 35.66], [-12.87, 0.18, 35.63], [-1.69, -0.97, 34.33], [-2.95, 1.33, 34.25], [-8.36, -4.96, 33.24], [-3.88, 3.54, 33.18], [-1.99, 1.06, 31.89], [-6.21, 4.17, 31.74], [-11.53, -2.13, 30.86], [-12.83, 0.14, 30.72], [-1.78, -1.01, 29.27], [-2.91, 1.34, 29.37], [-8.53, -4.99, 28.25], [-3.94, 3.53, 28.49]], "largest_force_eV_per_A": 0.066}, "run_times": ["structure search with the learned potential PET-MAD and D3 (192 atoms): 648 s on 16 vCPUs (AMD EPYC).", "r²SCAN+rVV10 potentials and edges of a bulk crystal in our DFT code (11 atoms): 7 s on 16 vCPUs (AMD EPYC).", "HSE06 band edges of a bulk crystal in our DFT code (11 atoms): 8 s on 16 vCPUs (AMD EPYC).", "r²SCAN+rVV10 relaxation of a slab in our DFT code, 3 runs (60 to 192 atoms): 63 to 363 s each on 16 vCPUs (AMD EPYC).", "r²SCAN+rVV10 single point of a slab in our DFT code, 3 runs (60 to 192 atoms): 17 to 424 s each on 16 vCPUs (AMD EPYC, Intel Xeon)."]}